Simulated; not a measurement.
{"property": "nucleation of a metal on a surface: a small cluster, flat against heaped", "metal": "Pd", "atoms": 2, "substrate": "bare cubic TaN(100), distorted", "series": ["Pd clusters on bare cubic TaN(100), distorted, by the number of atoms", "Clusters of 2 atoms on bare cubic TaN(100), distorted, by the metal", "Clusters of 2 Pd atoms, by the substrate"], "slab": "The slab was cut from the bulk crystal, with 3 atomic layers. The lowest is held at the bulk's places. Its cell has 96 atoms. Real cubic TaN has vacancies. This perfect, thin slab distorts, which in r²SCAN+rVV10 lifts one top N in four and lowers the energy by about 0.17 eV for each top Ta. That pattern is this cell's, not a measured one, and another functional or an adsorbate can change it. ", "method": "Plane-wave PAW DFT, with a dipole correction, a 3×3 k-mesh and 0.15 eV of Gaussian smearing, from which the energies are extrapolated to none. PBEsol (cutoff 510 eV) chose the structures. r²SCAN+rVV10 (510 eV) and RPBE (510 eV) relaxed those again wherever they give a value, with no wider search. All are on r²SCAN+rVV10's lattice. In the DFT code each final energy had a search for lower electronic states with collinear spins, which doesn't try every magnetic order. There is no spin–orbit, zero-point or thermal term, and no vibrations were calculated. The free atom is in each method's lowest state, which needn't be the real atom's.", "search": "The learned potentials PET-MAD-S v1.6.0 and PET-OMat-S v1.0.0 (with D3) and a third one relaxed 350 random, grown and altered starts, and any that split or came within 4.3 Å of its periodic image was dropped. PBEsol at 450 eV on a 2×2 k-mesh shifted off Γ began to relax 14 of their low structures, and went on with 4, of which 2 had the full settings. A potential also chose some of the relaxations' steps, but every structure here ends on DFT's own forces (at most 0.06 eV/Å, or 0.08 in the other relaxed methods). In r²SCAN+rVV10 and RPBE the lone adatom is a lower one, at another site or spin than the one that is printed, from a separate search for its diffusion in the same cell. The clusters had no such search, so that is left out of the agreement on the binding's sign.", "definitions": "A cluster is heaped if an atom sits on top of others, or stands over 1.2 Å above one and clearly further from the slab, so an upright one counts. Any other is called flat, and can be tilted, puckered or even three-dimensional. Either may be a saddle. One under which a bond of the slab has parted counts apart, as reacted. Reactions, alloying and defects weren't searched for. But for their difference, the energies are of the lower of flat and heaped, and a positive binding is a gain.", "known_errors": "This method missed our own marks against measurements. In r²SCAN+rVV10, dimers' binding on metals had a median error of 47% (0.09 eV; always guessing the measured median gives 34%), too strong in 6 of 14, with the right sign in 10 of 11 changes over 0.1 eV. Lone atoms' binding, nearly all on metals, had a median error of 26% (0.53 eV; always guessing the measured median gives 15%), too strong in 21 of 26, with the right sign in 48 of 62 changes over 0.1 eV. Whether the flat cluster of six is the lower gave the observed wetting in 50 of 59 pairs, and wrongly said 'wets' in 9 and 'does not wet' in 0, while guessing that metals alone are wetted gets 50. No nitride, silica or passivated face was among these. A search of twice the effort from another seed, on 25 random pairs of this sort, ended over 0.1 eV lower for 8 of 129 structures and as much higher for 1 (by at most 1.2 eV, or 11% of that one's binding against free atoms). It found 6 forms that the first hadn't, and missed 3. With a denser mesh (and a metal one layer thicker) or a wider sheet, the binding per atom of 12 clusters of four against free atoms moved by at most 0.09 eV (2%). Heaped less flat moved by at most 0.11 eV (10% of its mean size), but for one case whose new search missed the lowest heap, by 2.0 eV.", "doubts": ["Bulk Pd is magnetic in r²SCAN+rVV10 and RPBE, which the real metal isn't.", "Some of these results are doubtful; see the notes after them."], "energies_eV": {"binding per atom, against lone adatoms": {"PBEsol": 0.24, "r²SCAN+rVV10": 0.18, "RPBE": 0.19}, "binding of the last atom, against a lone adatom": {"PBEsol": 0.49, "r²SCAN+rVV10": 0.36, "RPBE": 0.38}, "energy per atom over the bulk metal": {"PBEsol": 0.85, "r²SCAN+rVV10": 0.92, "RPBE": 0.5}, "binding per atom, against free atoms": {"PBEsol": 3.6, "r²SCAN+rVV10": 3.52, "RPBE": 2.59}}, "forms_not_found": {"heaped": "Of the heaped structures that PBEsol followed, 6 became flat."}, "structures_in_PBEsol": {"surface_cell_ang": [[12.41, 0.0], [0.0, 12.41]], "flat": {"shape": "a line", "raised_atoms": 0, "distances_between_neighbours_ang": [2.71], "each_atom's_nearest_in_the_slab_ang": ["N 2.03", "N 2.08"], "heights_over_the_clean_slab's_highest_atom_but_H_ang": [1.61, 1.6], "largest_move_of_a_slab_atom_but_H_ang": 0.2, "bader_charge_e": -0.65, "atoms'_Hirshfeld_moments_muB": [0.0, 0.0], "moment_of_the_cell_muB": 0.0, "work_function_eV": 3.76, "binding_within_the_cluster_lifted_off_and_frozen_eV": 1.28, "binding_of_that_frozen_cluster_to_the_slab_eV": 5.91, "distance_to_its_periodic_image_ang": 9.7, "atoms_from_its_middle_ang": ["Pd 0.11 1.35 0.00", "Pd -0.11 -1.35 0.00"], "nearest_slab_atoms_ang": ["N -0.11 1.19 -2.01", "N -0.04 -2.04 -1.96", "Ta -1.76 -0.42 -1.91", "Ta 1.61 -0.27 -1.89", "Ta 1.61 2.70 -1.92", "Ta -1.67 2.83 -1.97", "Ta -1.72 -3.41 -1.97"]}}, "lone_adatom": {"binding_against_the_free_atom_eV": {"PBEsol": 3.35, "r²SCAN+rVV10": 3.34, "RPBE": 2.4}, "in_PBEsol": {"each_atom's_nearest_in_the_slab_ang": ["N 2.04"], "heights_over_the_clean_slab's_highest_atom_but_H_ang": [1.58], "largest_move_of_a_slab_atom_but_H_ang": 0.21, "bader_charge_e": -0.36, "atoms'_Hirshfeld_moments_muB": [0.0], "moment_of_the_cell_muB": 0.0, "work_function_eV": 3.56}}, "free_atom's_unpaired_electrons": {"PBEsol": 0.0, "r²SCAN+rVV10": 0.0, "RPBE": 0.0}, "bulk_metal_cohesive_energy_eV": {"PBEsol": 4.44, "r²SCAN+rVV10": 4.44, "RPBE": 3.09}, "clean_slab_in_PBEsol": {"work_function_eV": 3.39}, "notes_on_the_results": {"doubts": ["The clean slab is magnetic in r²SCAN+rVV10, which may be an artefact, and the energies there include whatever of that magnetism the metal quenches."]}, "run_times": ["relaxations with a learned potential, and not DFT, 5 runs (97 to 98 atoms): 1 to 17 s each on one shared H100.", "search for a cluster's structures on the learned potential PET-MAD-S v1.6.0, 2 runs (97 to 98 atoms): 224 to 409 s each on 8 vCPUs (AMD EPYC).", "search for a cluster's structures on the learned potential PET-OMat-S v1.0.0, 2 runs (97 to 98 atoms): 196 to 491 s each on 8 vCPUs (AMD EPYC).", "PBEsol points of a first look at a cluster, in the DFT code, 8 runs (97 to 98 atoms): 119 to 670 s each on 8 vCPUs (AMD EPYC, AMD EPYC 9755, Intel Xeon).", "PBEsol points of a first look at a cluster (first steps chosen on PET-MAD-S v1.6.0, corrected to them), in the DFT code, 4 runs (97 to 98 atoms): 141 to 515 s each on 8 vCPUs (AMD EPYC, AMD EPYC 9755, Intel Xeon).", "PBEsol points of a first look at a cluster (first steps chosen on PET-OMat-S v1.0.0, corrected to them), in the DFT code, 10 runs (97 to 98 atoms): 141 to 734 s each on 8 vCPUs (AMD EPYC, AMD EPYC 9755, Intel Xeon).", "PBEsol points that relax a cluster (first steps chosen on PET-MAD-S v1.6.0, corrected to them), in the DFT code (98 atoms): 515 s on 8 vCPUs (AMD EPYC).", "PBEsol points that relax a cluster, with the search for lower states (first steps chosen on PET-OMat-S v1.0.0, corrected to them), in the DFT code, 2 runs (97 to 98 atoms): 1,090 to 1,896 s each on 32 vCPUs (AMD EPYC).", "PBEsol points that relax a cluster, with the search for lower states, in the DFT code, 2 runs (97 to 98 atoms): 628 to 2,346 s each on 32 vCPUs (AMD EPYC, Intel Xeon).", "r²SCAN+rVV10 points that relax a cluster, with the search for lower states (first steps chosen on PET-OMat-S v1.0.0, corrected to them), in the DFT code (98 atoms): 3,880 s on 32 vCPUs (AMD EPYC).", "RPBE points that relax a cluster, with the search for lower states (first steps chosen on PET-OMat-S v1.0.0, corrected to them), in the DFT code (98 atoms): 1,191 s on 32 vCPUs (AMD EPYC).", "RPBE points that relax a cluster, with the search for lower states, in the DFT code, 2 runs (97 to 98 atoms): 1,222 to 1,754 s each on 32 vCPUs (AMD EPYC 9755, Intel Xeon).", "PBEsol single points of a cluster lifted off its slab, with the search for lower states, in the DFT code (2 atoms): 21 s on 8 vCPUs (AMD EPYC 9755).", "r²SCAN+rVV10 relaxation of a clean slab (96 atoms): 7,899 s on 16 vCPUs (AMD EPYC).", "PBEsol relaxation of a clean slab, 2 runs (96 atoms): 656 to 846 s each on 16 vCPUs (AMD EPYC).", "test of whether clusters break a slab's bonds, on the learned potential PET-MAD-S v1.6.0 (100 atoms): 97 s on 4 vCPUs (Intel Xeon).", "test of whether clusters break a slab's bonds, on the learned potential PET-OMat-S v1.0.0 (100 atoms): 66 s on 4 vCPUs (Intel Xeon).", "drawing of a cluster's random starts, 14 runs (97 to 102 atoms): 2 to 5 s each on 4 vCPUs (AMD EPYC, Intel Xeon).", "PBEsol points that relax a cluster (first steps chosen on PET-OMat-S v1.0.0, corrected to them), in the DFT code, 3 runs (97 atoms): 420 to 4,081 s each on 8 vCPUs (AMD EPYC, AMD EPYC 9755, Intel Xeon).", "PBEsol points that relax a cluster, in the DFT code (97 atoms): 898 s on 8 vCPUs (Intel Xeon).", "r²SCAN+rVV10 points that relax a cluster, with the search for lower states, in the DFT code (97 atoms): 2,819 s on 32 vCPUs (AMD EPYC).", "RPBE relaxation of a clean slab, 2 runs (96 atoms): 694 to 1,090 s each on 16 vCPUs (AMD EPYC).", "PBEsol single point of a clean slab, with the search for lower states, in the DFT code (96 atoms): 674 s on 16 vCPUs (AMD EPYC).", "PBEsol states of a free atom in the DFT code (1 atoms): 21 s on 8 vCPUs (AMD EPYC).", "PBEsol relaxation of a bulk metal in the DFT code (1 atoms): 9 s on 8 vCPUs (AMD EPYC).", "r²SCAN+rVV10 single point of a clean slab, with the search for lower states, in the DFT code (96 atoms): 1,190 s on 32 vCPUs (AMD EPYC).", "r²SCAN+rVV10 states of a free atom in the DFT code (1 atoms): 108 s on 8 vCPUs (AMD EPYC).", "r²SCAN+rVV10 relaxation of a bulk metal in the DFT code (1 atoms): 13 s on 8 vCPUs (AMD EPYC).", "RPBE single point of a clean slab, with the search for lower states, in the DFT code (96 atoms): 895 s on 16 vCPUs (AMD EPYC).", "RPBE states of a free atom in the DFT code (1 atoms): 17 s on 8 vCPUs (AMD EPYC).", "RPBE relaxation of a bulk metal in the DFT code (1 atoms): 14 s on 8 vCPUs (AMD EPYC)."]}